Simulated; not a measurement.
{"series": "Clusters of 6 atoms on Cu(100)", "what_changes": "the metal", "about": "These values are gathered from the members' own records, and the series may have further members that aren't given here. A pair of members is compared in the methods that have both. The methods disagree on it if two put it in opposite orders, each by more than any stated margin, and it's otherwise too close to tell if one is within that margin. Signs are counted likewise. A percentage is null where the mean size is within the margin. Agreement between methods doesn't show that they're right.", "quantities": [{"quantity": "heaped less flat, for the whole cluster (positive if flat is lower), in eV", "methods_and_checks": ["Slab DFT in our DFT code, on the lowest flat and heaped clusters that a search with learned potentials and DFT found. Each semilocal method relaxed those, and any hybrid's or VASP's values are single points. A positive binding is a gain. One that breaks or much stretches a bond of the slab counts as reacted, and is used only where no other was found, or where most clusters react. A cluster is heaped if an atom sits on top of others, or stands over 1.2 Å above one and clearly further from the slab, so an upright one counts. Any other is called flat, and can be tilted, puckered or even three-dimensional. Either may be a saddle. This method missed our own marks against measurements. In r²SCAN+rVV10, dimers' binding on metals had a median error of 47% (0.09 eV; always guessing the measured median gives 34%), too strong in 6 of 14, with the right sign in 10 of 11 changes over 0.1 eV. Lone atoms' binding, nearly all on metals, had a median error of 26% (0.53 eV; always guessing the measured median gives 15%), too strong in 21 of 26, with the right sign in 48 of 62 changes over 0.1 eV. Whether the flat cluster of six is the lower gave the observed wetting in 50 of 59 pairs, and wrongly said 'wets' in 9 and 'does not wet' in 0, while guessing that metals alone are wetted gets 50. No nitride, silica or passivated face was among these. The search can miss a form's lowest cluster, and the slab, its mesh or a sheet's cell can be too small. A search of twice the effort from another seed, on 25 random pairs whose surface mostly stays intact, ended over 0.1 eV lower for 8 of 129 structures and as much higher for 1 (by at most 1.2 eV, or 11% of that one's binding against free atoms). It found 6 forms that the first hadn't, and missed 3. With a denser mesh (and a metal one layer thicker) or a wider sheet, the binding per atom of 12 clusters of four against free atoms moved by at most 0.09 eV (2%). Heaped less flat moved by at most 0.11 eV (10% of its mean size), but for one case whose new search missed the lowest heap, by 2.0 eV."], "members": [{"member": "Ag", "note": "Its own record lists doubts.", "r²SCAN+rVV10": 0.74, "RPBE": 0.47, "PBEsol": 0.69}, {"member": "Al", "note": "Its own record lists doubts.", "r²SCAN+rVV10": 0.71, "RPBE": 0.45, "PBEsol": 0.7}, {"member": "Au", "note": "Its own record lists doubts.", "r²SCAN+rVV10": 0.93, "RPBE": 0.62, "PBEsol": 0.78}, {"member": "Co", "r²SCAN+rVV10": 0.4, "RPBE": 0.19}, {"member": "Cu", "note": "Its own record lists doubts.", "r²SCAN+rVV10": 0.76, "RPBE": 0.54, "PBEsol": 0.73}, {"member": "Fe", "note": "Its own record lists doubts.", "r²SCAN+rVV10": 0.17, "RPBE": 0.09}, {"member": "Ir", "note": "Its own record lists doubts.", "r²SCAN+rVV10": 1.7, "RPBE": 1.31, "PBEsol": 1.61}, {"member": "Mn", "note": "Its own record lists doubts.", "r²SCAN+rVV10": 0.91, "RPBE": 0.57, "PBEsol": 0.75}, {"member": "Mo", "note": "Its own record lists doubts.", "r²SCAN+rVV10": 1.26, "RPBE": 0.95, "PBEsol": 1.26}, {"member": "Nb", "note": "Its own record lists doubts.", "r²SCAN+rVV10": 1.14, "RPBE": 0.83, "PBEsol": 1.18}, {"member": "Ni", "note": "Its own record lists doubts.", "r²SCAN+rVV10": 0.48, "RPBE": 0.37}, {"member": "Pd", "note": "Its own record lists doubts.", "r²SCAN+rVV10": 1.14, "RPBE": 0.8, "PBEsol": 1.04}, {"member": "Pt", "note": "A reacted structure lies 0.6 eV lower in r²SCAN+rVV10. Its own record lists doubts.", "r²SCAN+rVV10": 1.2, "RPBE": 0.73, "PBEsol": 1.2}, {"member": "Re", "r²SCAN+rVV10": 0.71, "RPBE": 0.06, "PBEsol": 0.65}, {"member": "Rh", "note": "Its own record lists doubts.", "r²SCAN+rVV10": 1.22, "RPBE": 0.98, "PBEsol": 1.34}, {"member": "Ru", "note": "Its own record lists doubts.", "r²SCAN+rVV10": 1.15, "RPBE": 0.28, "PBEsol": 0.74}, {"member": "Ta", "note": "A reacted structure lies 0.5 eV lower in r²SCAN+rVV10. Its own record lists doubts.", "r²SCAN+rVV10": 0.11, "RPBE": -0.06, "PBEsol": 0.23}, {"member": "Ti", "note": "A reacted structure lies 0.4 eV lower in r²SCAN+rVV10. Its own record lists doubts.", "r²SCAN+rVV10": 0.48, "RPBE": -0.01, "PBEsol": 0.25}, {"member": "W", "note": "A reacted structure lies 2.1 eV lower in r²SCAN+rVV10. Its own record lists doubts.", "r²SCAN+rVV10": 0.29, "RPBE": -0.25, "PBEsol": 0.22}, {"member": "Zn", "note": "Its own record lists doubts.", "r²SCAN+rVV10": 0.66, "RPBE": 0.41, "PBEsol": 0.63}], "agreement": {"margin": 0.05, "RPBE against r²SCAN+rVV10": {"on_each_member's_sign": {"agree": 17, "disagree": 2, "too_close_to_tell": 1}, "on_each_pair's_order": {"agree": 155, "disagree": 15, "too_close_to_tell": 20}, "mean_difference": -0.342, "mean_absolute_difference_as_percent_of_the_mean_size": 42.3, "mean_absolute_difference_in_changes_between_members_as_percent_of_their_mean_size": 42.2}, "PBEsol against r²SCAN+rVV10": {"on_each_member's_sign": {"agree": 17, "disagree": 0}, "on_each_pair's_order": {"agree": 109, "disagree": 0, "too_close_to_tell": 27}, "mean_difference": -0.0653, "mean_absolute_difference_as_percent_of_the_mean_size": 11.1, "mean_absolute_difference_in_changes_between_members_as_percent_of_their_mean_size": 30.6}}}, {"quantity": "binding per atom, against lone adatoms, in eV", "methods_and_checks": ["Slab DFT in our DFT code, on the lowest flat and heaped clusters that a search with learned potentials and DFT found. Each semilocal method relaxed those, and any hybrid's or VASP's values are single points. A positive binding is a gain. One that breaks or much stretches a bond of the slab counts as reacted, and is used only where no other was found, or where most clusters react. A cluster is heaped if an atom sits on top of others, or stands over 1.2 Å above one and clearly further from the slab, so an upright one counts. Any other is called flat, and can be tilted, puckered or even three-dimensional. Either may be a saddle. This method missed our own marks against measurements. In r²SCAN+rVV10, dimers' binding on metals had a median error of 47% (0.09 eV; always guessing the measured median gives 34%), too strong in 6 of 14, with the right sign in 10 of 11 changes over 0.1 eV. Lone atoms' binding, nearly all on metals, had a median error of 26% (0.53 eV; always guessing the measured median gives 15%), too strong in 21 of 26, with the right sign in 48 of 62 changes over 0.1 eV. Whether the flat cluster of six is the lower gave the observed wetting in 50 of 59 pairs, and wrongly said 'wets' in 9 and 'does not wet' in 0, while guessing that metals alone are wetted gets 50. No nitride, silica or passivated face was among these. The search can miss a form's lowest cluster, and the slab, its mesh or a sheet's cell can be too small. A search of twice the effort from another seed, on 25 random pairs whose surface mostly stays intact, ended over 0.1 eV lower for 8 of 129 structures and as much higher for 1 (by at most 1.2 eV, or 11% of that one's binding against free atoms). It found 6 forms that the first hadn't, and missed 3. With a denser mesh (and a metal one layer thicker) or a wider sheet, the binding per atom of 12 clusters of four against free atoms moved by at most 0.09 eV (2%). Heaped less flat moved by at most 0.11 eV (10% of its mean size), but for one case whose new search missed the lowest heap, by 2.0 eV."], "members": [{"member": "Ag", "note": "Its own record lists doubts.", "r²SCAN+rVV10": 0.23, "RPBE": 0.13, "PBEsol": 0.23}, {"member": "Al", "note": "Its own record lists doubts.", "r²SCAN+rVV10": 0.27, "RPBE": 0.28, "PBEsol": 0.26}, {"member": "Au", "note": "Its own record lists doubts.", "r²SCAN+rVV10": 0.14, "RPBE": 0.02, "PBEsol": 0.15}, {"member": "Co", "r²SCAN+rVV10": 0.52, "RPBE": 0.75}, {"member": "Cu", "note": "Its own record lists doubts.", "r²SCAN+rVV10": 0.39, "RPBE": 0.3, "PBEsol": 0.39}, {"member": "Fe", "note": "Its own record lists doubts.", "r²SCAN+rVV10": 0.68, "RPBE": 0.8}, {"member": "Ir", "note": "Its own record lists doubts.", "r²SCAN+rVV10": 1.28, "RPBE": 1.1, "PBEsol": 1.3}, {"member": "Mn", "note": "Its own record lists doubts.", "r²SCAN+rVV10": 0.33, "RPBE": 0.41, "PBEsol": 0.51}, {"member": "Mo", "note": "Its own record lists doubts.", "r²SCAN+rVV10": 1.67, "RPBE": 1.93, "PBEsol": 2.33}, {"member": "Nb", "note": "Its own record lists doubts.", "r²SCAN+rVV10": 1.81, "RPBE": 1.92, "PBEsol": 2.06}, {"member": "Ni", "note": "Its own record lists doubts.", "r²SCAN+rVV10": 0.66, "RPBE": 0.51}, {"member": "Pd", "note": "Its own record lists doubts.", "r²SCAN+rVV10": 0.31, "RPBE": 0.19, "PBEsol": 0.34}, {"member": "Pt", "note": "A reacted structure lies 0.6 eV lower in r²SCAN+rVV10. Its own record lists doubts.", "r²SCAN+rVV10": 0.37, "RPBE": 0.23, "PBEsol": 0.42}, {"member": "Re", "r²SCAN+rVV10": 2.29, "RPBE": 2.36, "PBEsol": 2.71}, {"member": "Rh", "note": "Its own record lists doubts.", "r²SCAN+rVV10": 0.82, "RPBE": 0.67, "PBEsol": 0.85}, {"member": "Ru", "note": "Its own record lists doubts.", "r²SCAN+rVV10": 1.32, "RPBE": 1.38, "PBEsol": 1.64}, {"member": "Ta", "note": "A reacted structure lies 0.5 eV lower in r²SCAN+rVV10. Its own record lists doubts.", "r²SCAN+rVV10": 1.97, "RPBE": 1.98, "PBEsol": 2.0}, {"member": "Ti", "note": "A reacted structure lies 0.4 eV lower in r²SCAN+rVV10. Its own record lists doubts.", "r²SCAN+rVV10": 0.69, "RPBE": 0.83, "PBEsol": 0.85}, {"member": "W", "note": "A reacted structure lies 2.1 eV lower in r²SCAN+rVV10. Its own record lists doubts.", "r²SCAN+rVV10": 2.47, "RPBE": 2.53, "PBEsol": 2.75}, {"member": "Zn", "note": "Its own record lists doubts.", "r²SCAN+rVV10": 0.15, "RPBE": 0.07, "PBEsol": 0.14}], "agreement": {"margin": 0.04, "RPBE against r²SCAN+rVV10": {"on_each_member's_sign": {"agree": 19, "disagree": 0, "too_close_to_tell": 1}, "on_each_pair's_order": {"agree": 171, "disagree": 6, "too_close_to_tell": 13}, "mean_difference": 0.001, "mean_absolute_difference_as_percent_of_the_mean_size": 12.4, "mean_absolute_difference_in_changes_between_members_as_percent_of_their_mean_size": 18.3}, "PBEsol against r²SCAN+rVV10": {"on_each_member's_sign": {"agree": 17, "disagree": 0}, "on_each_pair's_order": {"agree": 123, "disagree": 4, "too_close_to_tell": 9}, "mean_difference": 0.142, "mean_absolute_difference_as_percent_of_the_mean_size": 14.9, "mean_absolute_difference_in_changes_between_members_as_percent_of_their_mean_size": 21.5}}}, {"quantity": "energy per atom over the bulk metal, in eV", "methods_and_checks": ["Slab DFT in our DFT code, on the lowest flat and heaped clusters that a search with learned potentials and DFT found. Each semilocal method relaxed those, and any hybrid's or VASP's values are single points. A positive binding is a gain. One that breaks or much stretches a bond of the slab counts as reacted, and is used only where no other was found, or where most clusters react. A cluster is heaped if an atom sits on top of others, or stands over 1.2 Å above one and clearly further from the slab, so an upright one counts. Any other is called flat, and can be tilted, puckered or even three-dimensional. Either may be a saddle. This method missed our own marks against measurements. In r²SCAN+rVV10, dimers' binding on metals had a median error of 47% (0.09 eV; always guessing the measured median gives 34%), too strong in 6 of 14, with the right sign in 10 of 11 changes over 0.1 eV. Lone atoms' binding, nearly all on metals, had a median error of 26% (0.53 eV; always guessing the measured median gives 15%), too strong in 21 of 26, with the right sign in 48 of 62 changes over 0.1 eV. Whether the flat cluster of six is the lower gave the observed wetting in 50 of 59 pairs, and wrongly said 'wets' in 9 and 'does not wet' in 0, while guessing that metals alone are wetted gets 50. No nitride, silica or passivated face was among these. The search can miss a form's lowest cluster, and the slab, its mesh or a sheet's cell can be too small. A search of twice the effort from another seed, on 25 random pairs whose surface mostly stays intact, ended over 0.1 eV lower for 8 of 129 structures and as much higher for 1 (by at most 1.2 eV, or 11% of that one's binding against free atoms). It found 6 forms that the first hadn't, and missed 3. With a denser mesh (and a metal one layer thicker) or a wider sheet, the binding per atom of 12 clusters of four against free atoms moved by at most 0.09 eV (2%). Heaped less flat moved by at most 0.11 eV (10% of its mean size), but for one case whose new search missed the lowest heap, by 2.0 eV."], "members": [{"member": "Ag", "note": "Its own record lists doubts.", "r²SCAN+rVV10": 0.11, "RPBE": -0.01, "PBEsol": 0.09}, {"member": "Al", "note": "Its own record lists doubts.", "r²SCAN+rVV10": -0.32, "RPBE": -0.16, "PBEsol": -0.29}, {"member": "Au", "note": "Its own record lists doubts.", "r²SCAN+rVV10": -0.09, "RPBE": -0.23, "PBEsol": -0.07}, {"member": "Co", "r²SCAN+rVV10": 0.96, "RPBE": 0.99}, {"member": "Cu", "note": "Its own record lists doubts.", "r²SCAN+rVV10": 0.34, "RPBE": 0.25, "PBEsol": 0.32}, {"member": "Fe", "note": "Its own record lists doubts.", "r²SCAN+rVV10": 1.03, "RPBE": 0.98}, {"member": "Ir", "note": "Its own record lists doubts.", "r²SCAN+rVV10": 1.27, "RPBE": 1.13, "PBEsol": 1.33}, {"member": "Mo", "note": "Its own record lists doubts.", "r²SCAN+rVV10": 1.65, "RPBE": 1.55, "PBEsol": 1.63}, {"member": "Nb", "note": "Its own record lists doubts.", "r²SCAN+rVV10": 1.23, "RPBE": 1.24, "PBEsol": 1.24}, {"member": "Ni", "note": "Its own record lists doubts.", "r²SCAN+rVV10": 0.76, "RPBE": 0.67}, {"member": "Pd", "note": "Its own record lists doubts.", "r²SCAN+rVV10": 0.14, "RPBE": 0.03, "PBEsol": 0.19}, {"member": "Pt", "note": "A reacted structure lies 0.6 eV lower in r²SCAN+rVV10. Its own record lists doubts.", "r²SCAN+rVV10": 0.34, "RPBE": 0.21, "PBEsol": 0.4}, {"member": "Re", "r²SCAN+rVV10": 2.11, "RPBE": 2.0, "PBEsol": 2.12}, {"member": "Rh", "note": "Its own record lists doubts.", "r²SCAN+rVV10": 0.87, "RPBE": 0.77, "PBEsol": 0.96}, {"member": "Ru", "note": "Its own record lists doubts.", "r²SCAN+rVV10": 1.5, "RPBE": 1.41, "PBEsol": 1.61}, {"member": "Ta", "note": "A reacted structure lies 0.5 eV lower in r²SCAN+rVV10. Its own record lists doubts.", "r²SCAN+rVV10": 1.74, "RPBE": 1.68, "PBEsol": 1.68}, {"member": "Ti", "note": "A reacted structure lies 0.4 eV lower in r²SCAN+rVV10. Its own record lists doubts.", "r²SCAN+rVV10": 0.74, "RPBE": 0.9, "PBEsol": 0.84}, {"member": "W", "note": "A reacted structure lies 2.1 eV lower in r²SCAN+rVV10. Its own record lists doubts.", "r²SCAN+rVV10": 2.35, "RPBE": 2.15, "PBEsol": 2.24}, {"member": "Zn", "note": "Its own record lists doubts.", "r²SCAN+rVV10": -0.19, "RPBE": -0.17, "PBEsol": -0.19}], "agreement": {"margin": 0.04, "RPBE against r²SCAN+rVV10": {"on_each_member's_sign": {"agree": 17, "disagree": 0, "too_close_to_tell": 2}, "on_each_pair's_order": {"agree": 162, "disagree": 3, "too_close_to_tell": 6}, "mean_difference": -0.0605, "mean_absolute_difference_as_percent_of_the_mean_size": 10.8, "mean_absolute_difference_in_changes_between_members_as_percent_of_their_mean_size": 11.2}, "PBEsol against r²SCAN+rVV10": {"on_each_member's_sign": {"agree": 16, "disagree": 0}, "on_each_pair's_order": {"agree": 116, "disagree": 0, "too_close_to_tell": 4}, "mean_difference": 0.0194, "mean_absolute_difference_as_percent_of_the_mean_size": 5.1, "mean_absolute_difference_in_changes_between_members_as_percent_of_their_mean_size": 6.8}}}]}